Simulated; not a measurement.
{"series": "Adsorption of compounds of Mo on bare monoclinic HfO₂(-111)", "what_changes": "the ligands", "about": "These values are gathered from the members' own records, and the series may have further members that aren't given here. A pair of members is compared in the methods that have both. The methods disagree on it if two put it in opposite orders, each by more than any stated margin, and it's otherwise too close to tell if one is within that margin. Signs are counted likewise. A percentage is null where the mean size is within the margin. Agreement between methods doesn't show that they're right.", "quantities": [{"quantity": "adsorption energy, in eV", "methods_and_checks": ["Plane-wave PAW DFT, with one adsorbate in a periodic slab's cell. A learned potential proposed the poses, r²SCAN+rVV10 relaxed the best, and the other functionals took its lowest structure, which they relaxed again on metals and left as it was elsewhere, so another form may be lower in them. Each value is for the lowest structure found in which the adsorbate stays whole, counted from the clean slab and the free adsorbate, and is negative for binding. A member that reacted in every start, or in effect in its lowest structure, is missing. Reactions weren't searched for and no barrier was calculated, so a member with no remark on a lower product may be only metastable too. Members can also differ in their cell, as each one's coverage shows, and unlike surfaces in their slab's thickness and in how fully they're ended."], "members": [{"member": "MoO2Cl2", "note": "0.8 per nm²; Mo bonded to the surface's O at 1.86 Å; its class is unchecked against measurements", "r²SCAN+rVV10": -3.07, "rev-vdW-DF2": -2.51, "RPBE-D3": -2.04, "HSE06-D3": -3.12, "ωB97M-V": -3.1}, {"member": "MoOCl4", "note": "0.8 per nm²; Mo bonded to the surface's O at 1.84 Å; its class is unchecked against measurements", "r²SCAN+rVV10": -3.11, "rev-vdW-DF2": -2.63, "RPBE-D3": -2.65, "HSE06-D3": -3.43, "ωB97M-V": -3.29}, {"member": "MoCl5", "note": "0.8 per nm²; Mo bonded to the surface's O at 1.80 Å; the search also met a lower product of a reaction, at -4.79 eV in r²SCAN+rVV10; its class is unchecked against measurements", "r²SCAN+rVV10": -3.59, "rev-vdW-DF2": -3.02, "RPBE-D3": -2.89, "HSE06-D3": -3.81, "ωB97M-V": -3.83}, {"member": "MoF6", "note": "0.8 per nm²; Mo bonded to the surface's O at 1.84 Å; the search also met a lower product of a reaction, at -3.42 eV in r²SCAN+rVV10; its class is unchecked against measurements", "r²SCAN+rVV10": -2.81, "rev-vdW-DF2": -2.1, "RPBE-D3": -1.64, "HSE06-D3": -2.67, "ωB97M-V": -2.73}, {"member": "Mo(CO)6", "note": "0.8 per nm²; O bonded to the surface's Hf at 2.19 Å; its class is unchecked against measurements", "r²SCAN+rVV10": -1.53, "rev-vdW-DF2": -1.05, "RPBE-D3": -0.64, "HSE06-D3": -1.61, "ωB97M-V": -1.34}], "agreement": {"margin": 0.05, "all methods": {"on_each_member's_sign": {"agree": 5, "disagree": 0}, "on_each_pair's_order": {"agree": 9, "disagree": 0, "too_close_to_tell": 1}}, "rev-vdW-DF2 against r²SCAN+rVV10": {"on_each_member's_sign": {"agree": 5, "disagree": 0}, "on_each_pair's_order": {"agree": 9, "disagree": 0, "too_close_to_tell": 1}, "mean_difference": 0.56, "mean_absolute_difference_as_percent_of_the_mean_size": 19.8, "mean_absolute_difference_in_changes_between_members_as_percent_of_their_mean_size": 12.4}, "RPBE-D3 against r²SCAN+rVV10": {"on_each_member's_sign": {"agree": 5, "disagree": 0}, "on_each_pair's_order": {"agree": 9, "disagree": 0, "too_close_to_tell": 1}, "mean_difference": 0.85, "mean_absolute_difference_as_percent_of_the_mean_size": 30.1, "mean_absolute_difference_in_changes_between_members_as_percent_of_their_mean_size": 39.6}, "HSE06-D3 against r²SCAN+rVV10": {"on_each_member's_sign": {"agree": 5, "disagree": 0}, "on_each_pair's_order": {"agree": 9, "disagree": 0, "too_close_to_tell": 1}, "mean_difference": -0.106, "mean_absolute_difference_as_percent_of_the_mean_size": 5.7, "mean_absolute_difference_in_changes_between_members_as_percent_of_their_mean_size": 24.7}, "ωB97M-V against r²SCAN+rVV10": {"on_each_member's_sign": {"agree": 5, "disagree": 0}, "on_each_pair's_order": {"agree": 9, "disagree": 0, "too_close_to_tell": 1}, "mean_difference": -0.036, "mean_absolute_difference_as_percent_of_the_mean_size": 5.1, "mean_absolute_difference_in_changes_between_members_as_percent_of_their_mean_size": 25.3}}}]}